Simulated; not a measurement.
{"material": "P6/mmm ZrB₂(10-11) on P4₂/mnm MgF₂(110)", "family": "metals on semiconductors and insulators", "design": {"substrate": "MgF2", "film": "ZrB2", "fit": 1}, "method": "One abrupt interface between two stoichiometric slabs in vacuum, at 0 K, with the film strained to the substrate. Indices are on the axes of each space group's standard setting. Each crystal was relaxed beforehand in r²SCAN+rVV10 in VASP. The learned potential PET-MAD ranked its faces and endings, and with D3 chose the arrangement, and but for magnetic metals and some other magnets set the film's thinning and inner displacements and each slab's far face, which DFT holds as they are. r²SCAN+rVV10 in our DFT code (PAW, 480 eV, dipole correction) relaxed up to 6 Å on each side of the interface, and the same atoms of each slab alone, for up to three pairs of endings. The values are those of the pair with the highest work of separation less the cost of its two cuts, which is the potential's less what the bare slabs gain in DFT. Band edges are those of the unstrained bulk crystals in HSE06, plus any spin–orbit shift from r²SCAN in VASP, lined up by the atoms' potentials in each slab's middle, and followed to the interface along any field there.", "check_against_measurements": {"summary": "The barriers were compared with published measurements on 249 pairs, whatever face was measured and with a pair's two barriers related by its measured gap, and were 0.45 eV off for electrons and 0.53 for holes (root mean square), with the largest misses on wide gaps. Their differences between two substrates under one metal beat predicting none, though for electrons only narrowly without the gaps of over 5 eV, but those between two metals on one substrate didn't: they were 0.44 eV off against 0.38, though 70% of those measured at 0.2 eV or more had the right sign. The works were compared with those of 62 pairs, mostly from liquid drops on ceramics or glass and then raised by 28% (the median by which the solid metals' calculated surface energies exceed their liquids' measured surface tensions), and were 0.76 J/m² too high on average, most of all on nitrides, SiC and diamond, and their differences were worse than predicting none (1.04 against 0.54 J/m²). The dipole is unchecked. Where two metals' barriers were calculated to differ by 0.65 eV or more, the measured difference was typically a third of that, so a ranking of metals is the calculation's, and may not hold in real contacts. The 25 electron barriers that were calculated at 0.6 eV or less, with 1.5 eV or more for holes, were 0.5 eV too low on average. About a fifth of the library was added after this comparison: most of its magnets, ordered alloys and semimetals, every crystal of over 24 atoms, and those with Pr, Nd or a noble gas. Eleven electron barriers with those metals, seven of them Cr's, were then 0.77 eV off, or 0.43 without Cr on BN, which was 2.2 eV too low. Three more were stopped unfinished.", "properties": {"electron barrier": {"bar": "missed, with an error in a change of substrate of 0.63 eV, against a bar of 0.40 and 1.31 for predicting no change", "least_change_taken_as_resolved": "0.65 eV"}, "hole barrier": {"bar": "missed, with an error in a change of substrate of 0.80 eV, against a bar of 0.40 and 1.71 for predicting no change", "least_change_taken_as_resolved": "0.8 eV"}}, "failed": {"a barrier's change between two metals on one substrate": "an error of 0.44 eV, against a bar of 0.40 and 0.38 for predicting no change", "work of separation": "an error in a change of 1.04 J/m², against a bar of 0.45 and 0.54 for predicting no change"}}, "known_limit": "Against measurements of liquid metals on crystals with a gap, this method's works of separation did worse than predicting no change. They are those of ideal, clean faces, and can be many times the measured ones, above all on diamond, SiC and nitrides.", "warnings": ["Nothing tests how far the two crystals would react in time, or whether this interface could be grown. Other faces, endings or oxygen contents can give very different values."], "substrate": {"formula": "MgF2", "space_group": "P4_2/mnm", "lattice_lengths_A": [4.586, 4.586, 3.027], "face": "(110)", "cells_in_the_ending": 1, "outer_planes_before_relaxing": "F, Mg₂F₂ at 1.3 Å, F at 2.6 Å", "on_the_relaxed_bare_face": "each element's outermost atom lies at a depth of 0.0 Å for F and 1.1 Å for Mg", "hse06_gap_eV": 9.63, "r2scan_rvv10_gap_without_spin_orbit_coupling_eV": 8.14, "spin_orbit_coupling_included": false, "bare_ionisation_energy_eV": 11.38, "bare_electron_affinity_eV": 1.75}, "film": {"formula": "ZrB2", "space_group": "P6/mmm", "lattice_lengths_A": [3.165, 3.165, 3.547], "face": "(10-11)", "cells_in_the_ending": 1, "outer_planes_before_relaxing": "B, Zr at 0.4 Å, B at 0.7 Å, B at 2.2 Å", "on_the_relaxed_bare_face": "each element's outermost atom lies at a depth of 0.0 Å for B and 0.2 Å for Zr", "note": "The lattice lengths are the unstrained crystal's, and the bare levels the strained film's.", "bare_work_function_eV": 4.14}, "fit": "4 cells of ZrB₂(10-11) on 3 of MgF₂(110), with [1-210] along [1-10], in 58.9 Å² and 180 atoms; the film is strained by +2.5% and +1.3% in the plane and −0.2% along its normal", "values": {"electron_barrier_eV": 2.49, "hole_barrier_eV": 7.14, "work_of_separation_J_per_m2": 0.57, "shortest_distance_across_A": 2.27, "interface_dipole_eV": -0.1}, "standard_errors": {}, "definitions": {"electron_barrier_eV": "The substrate's conduction edge less the Fermi level.", "hole_barrier_eV": "The Fermi level less the substrate's valence edge.", "work_of_separation_J_per_m2": "The energy to part the interface into two relaxed slabs, with the film still strained.", "shortest_distance_across_A": "The shortest distance between an atom of the substrate and one of the film.", "interface_dipole_eV": "How far joining raises the film's levels against the substrate's, from where a common vacuum level puts them."}, "search": ["the learned potential PET-MAD, with D3's dispersion, relaxed 32 placings, and has a work of separation of 0.86 J/m² for this one", "MgF₂ ends, before relaxing and in one cell of its face, in F, Mg₂F₂ at 1.3 Å, F at 2.6 Å", "ZrB₂ ends, before relaxing and in one cell of its face, in B, Zr at 0.4 Å, B at 0.7 Å, B at 2.2 Å"], "other_endings": [], "bonding": "shortest distance across 2.27 Å (Zr–F, the film's atom first); contacts within 1.17 times their covalent radii and 0.7 Å of both atoms' shortest: Zr–F 3.4 per nm² at 2.27–2.38 Å", "structure": {"cell_A": [[0.0, 6.486, 0.0], [-9.08, 0.0, 0.0], [0.0, 0.0, 46.08]], "symbols": "F Mg Mg F F F F Mg Mg F F F F Mg Mg F F F F Mg Mg F F F F Mg Mg F F F F Mg Mg F F F F Mg Mg F F F F Mg Mg F F F F Mg Mg F F F F Mg Mg F F F F Mg Mg F F F F Mg Mg F F F F Mg Mg F F F F Mg Mg F F F F Mg Mg F F F F Mg Mg F F F F Mg Mg F F F F Mg Mg F F F B Zr B B Zr B B Zr B B Zr B B Zr B B Zr B B Zr B B Zr B B Zr B B Zr B B Zr B B Zr B B Zr B B Zr B B Zr B B Zr B B Zr B B Zr B B Zr B B Zr B B Zr B B Zr B B Zr B B Zr B", "substrate_atoms": 108, "positions_from_the_learned_potential_A": [[-6.06, 0.01, 7.0], [-6.05, 3.24, 8.4], [-4.54, 0.0, 8.15], [-4.54, 2.02, 8.19], [-4.54, 4.47, 8.18], [-6.06, 6.48, 9.55], [-6.05, 3.25, 10.31], [-6.05, 0.0, 11.53], [-4.54, 3.24, 11.61], [-4.54, 5.2, 11.56], [-4.54, 1.29, 11.56], [-6.05, 3.24, 12.86], [-6.05, 0.0, 13.54], [-6.05, 3.24, 14.82], [-4.54, 0.0, 14.82], [-4.54, 1.96, 14.82], [-4.54, 4.52, 14.82], [-6.05, 0.0, 16.1], [-6.05, 3.24, 16.78], [-6.05, 0.0, 18.06], [-4.54, 3.24, 18.06], [-4.54, 5.21, 18.06], [-4.54, 1.28, 18.06], [-6.05, 3.24, 19.34], [-6.05, 0.0, 20.03], [-6.05, 3.25, 21.26], [-4.55, 6.48, 21.3], [-4.53, 1.95, 21.36], [-4.52, 4.52, 21.33], [-6.05, 6.47, 22.65], [-6.05, 3.31, 23.19], [-6.06, 0.09, 24.65], [-4.57, 3.26, 24.49], [-4.59, 5.26, 24.64], [-4.44, 1.26, 24.69], [-6.07, 3.12, 25.62], [-3.03, 0.01, 7.0], [-3.02, 3.24, 8.4], [-1.52, 0.0, 8.15], [-1.51, 2.02, 8.19], [-1.51, 4.47, 8.18], [-3.03, 6.48, 9.55], [-3.03, 3.25, 10.31], [-3.03, 0.0, 11.53], [-1.51, 3.24, 11.61], [-1.51, 5.2, 11.56], [-1.51, 1.29, 11.56], [-3.03, 3.24, 12.86], [-3.03, 0.0, 13.54], [-3.03, 3.24, 14.82], [-1.51, 0.0, 14.82], [-1.51, 1.96, 14.82], [-1.51, 4.52, 14.82], [-3.03, 0.0, 16.1], [-3.03, 3.24, 16.78], [-3.03, 0.0, 18.06], [-1.51, 3.24, 18.06], [-1.51, 5.21, 18.06], [-1.51, 1.28, 18.06], [-3.03, 3.24, 19.34], [-3.03, 0.0, 20.03], [-3.02, 3.23, 21.32], [-1.52, 6.48, 21.26], [-1.51, 1.95, 21.35], [-1.52, 4.52, 21.33], [-3.01, 6.47, 22.6], [-2.98, 3.24, 23.34], [-3.01, 6.4, 24.51], [-1.5, 3.22, 24.77], [-1.46, 5.2, 24.66], [-1.55, 1.24, 24.71], [-3.19, 3.49, 25.86], [-0.0, 0.01, 7.0], [-9.08, 3.24, 8.4], [-7.57, 0.0, 8.15], [-7.56, 2.02, 8.19], [-7.56, 4.47, 8.18], [-0.0, 6.48, 9.55], [-0.0, 3.25, 10.31], [-9.08, 0.0, 11.53], [-7.57, 3.24, 11.61], [-7.57, 5.2, 11.56], [-7.57, 1.29, 11.56], [0.0, 3.24, 12.86], [0.0, 0.0, 13.54], [0.0, 3.24, 14.82], [-7.57, 0.0, 14.82], [-7.57, 1.96, 14.82], [-7.57, 4.52, 14.82], [0.0, 0.0, 16.1], [0.0, 3.24, 16.78], [0.0, 0.0, 18.06], [-7.57, 3.24, 18.06], [-7.57, 5.21, 18.06], [-7.57, 1.28, 18.06], [0.0, 3.24, 19.34], [0.0, 0.0, 20.03], [-0.01, 3.25, 21.31], [-7.56, 0.0, 21.29], [-7.58, 1.96, 21.36], [-7.58, 4.53, 21.33], [-0.02, 6.45, 22.58], [-0.04, 3.29, 23.34], [-0.02, 0.03, 24.48], [-7.54, 3.28, 24.48], [-7.61, 5.28, 24.87], [-7.6, 1.27, 24.46], [-8.85, 3.02, 25.89], [-5.98, 0.73, 39.08], [-4.06, 5.59, 38.83], [-6.6, 5.59, 38.61], [-7.76, 5.59, 37.07], [-5.78, 0.73, 36.67], [-3.8, 5.59, 36.36], [-4.92, 5.59, 34.9], [-7.49, 5.59, 34.55], [-5.49, 0.73, 34.19], [-6.62, 0.73, 32.75], [-4.63, 5.6, 32.39], [-7.19, 5.6, 32.03], [-3.78, 0.73, 30.57], [-6.34, 0.73, 30.25], [-4.35, 5.59, 29.86], [-5.51, 5.58, 28.33], [-3.54, 0.73, 28.13], [-6.12, 0.72, 27.8], [-1.44, 2.35, 39.08], [-8.6, 0.73, 38.83], [-2.06, 0.73, 38.61], [-3.22, 0.73, 37.07], [-1.24, 2.35, 36.67], [-8.34, 0.73, 36.36], [-0.38, 0.73, 34.9], [-2.95, 0.73, 34.55], [-0.95, 2.35, 34.19], [-2.08, 2.35, 32.75], [-0.08, 0.73, 32.39], [-2.65, 0.73, 32.04], [-8.32, 2.35, 30.55], [-1.8, 2.35, 30.3], [-8.89, 0.73, 29.85], [-0.98, 0.73, 28.34], [-8.1, 2.38, 27.99], [-1.59, 2.34, 27.97], [-5.98, 3.97, 39.08], [-4.06, 2.35, 38.83], [-6.6, 2.35, 38.61], [-7.76, 2.35, 37.07], [-5.78, 3.97, 36.67], [-3.8, 2.35, 36.36], [-4.92, 2.35, 34.9], [-7.49, 2.35, 34.55], [-5.49, 3.97, 34.19], [-6.62, 3.97, 32.75], [-4.63, 2.35, 32.39], [-7.19, 2.35, 32.03], [-3.78, 3.97, 30.57], [-6.34, 3.97, 30.29], [-4.37, 2.35, 29.87], [-5.52, 2.35, 28.37], [-3.51, 3.95, 28.02], [-6.1, 3.98, 27.92], [-1.44, 5.59, 39.08], [-8.6, 3.97, 38.83], [-2.06, 3.97, 38.61], [-3.22, 3.97, 37.07], [-1.24, 5.59, 36.67], [-8.34, 3.97, 36.36], [-0.38, 3.97, 34.9], [-2.95, 3.97, 34.55], [-0.95, 5.59, 34.19], [-2.08, 5.59, 32.75], [-0.08, 3.97, 32.39], [-2.65, 3.98, 32.04], [-8.31, 5.6, 30.57], [-1.8, 5.6, 30.27], [-8.9, 3.97, 29.85], [-1.0, 3.98, 28.4], [-8.07, 5.6, 28.11], [-1.57, 5.6, 27.84]], "relaxed_positions_A": [[-6.06, 0.01, 7.0], [-6.05, 3.24, 8.4], [-4.54, 0.0, 8.15], [-4.54, 2.02, 8.19], [-4.54, 4.47, 8.18], [-6.06, 6.48, 9.55], [-6.05, 3.25, 10.31], [-6.05, 0.0, 11.53], [-4.54, 3.24, 11.61], [-4.54, 5.2, 11.56], [-4.54, 1.29, 11.56], [-6.05, 3.24, 12.86], [-6.05, 0.0, 13.54], [-6.05, 3.24, 14.82], [-4.54, 0.0, 14.82], [-4.54, 1.96, 14.82], [-4.54, 4.52, 14.82], [-6.05, 0.0, 16.1], [-6.05, 3.24, 16.78], [-6.05, 0.0, 18.06], [-4.54, 3.24, 18.06], [-4.54, 5.21, 18.06], [-4.54, 1.28, 18.06], [-6.05, 3.24, 19.34], [-6.05, 0.0, 20.03], [-6.05, 3.24, 21.27], [-4.55, 6.47, 21.34], [-4.53, 1.95, 21.33], [-4.53, 4.52, 21.3], [-6.05, 6.48, 22.67], [-6.05, 3.29, 23.18], [-6.06, 0.1, 24.75], [-4.57, 3.23, 24.51], [-4.62, 5.24, 24.61], [-4.41, 1.23, 24.7], [-6.08, 3.03, 25.61], [-3.03, 0.01, 7.0], [-3.02, 3.24, 8.4], [-1.52, 0.0, 8.15], [-1.51, 2.02, 8.19], [-1.51, 4.47, 8.18], [-3.03, 6.48, 9.55], [-3.03, 3.25, 10.31], [-3.03, 0.0, 11.53], [-1.51, 3.24, 11.61], [-1.51, 5.2, 11.56], [-1.51, 1.29, 11.56], [-3.03, 3.24, 12.86], [-3.03, 0.0, 13.54], [-3.03, 3.24, 14.82], [-1.51, 0.0, 14.82], [-1.51, 1.96, 14.82], [-1.51, 4.52, 14.82], [-3.03, 0.0, 16.1], [-3.03, 3.24, 16.78], [-3.03, 0.0, 18.06], [-1.51, 3.24, 18.06], [-1.51, 5.21, 18.06], [-1.51, 1.28, 18.06], [-3.03, 3.24, 19.34], [-3.03, 0.0, 20.03], [-3.02, 3.23, 21.33], [-1.52, 6.47, 21.28], [-1.51, 1.95, 21.32], [-1.52, 4.51, 21.29], [-3.01, 6.44, 22.61], [-2.98, 3.23, 23.31], [-3.01, 6.35, 24.55], [-1.5, 3.2, 24.79], [-1.44, 5.17, 24.61], [-1.56, 1.22, 24.68], [-3.17, 3.51, 25.82], [-0.0, 0.01, 7.0], [-9.08, 3.24, 8.4], [-7.57, 0.0, 8.15], [-7.56, 2.02, 8.19], [-7.56, 4.47, 8.18], [-0.0, 6.48, 9.55], [-0.0, 3.25, 10.31], [-9.08, 0.0, 11.53], [-7.57, 3.24, 11.61], [-7.57, 5.2, 11.56], [-7.57, 1.29, 11.56], [0.0, 3.24, 12.86], [0.0, 0.0, 13.54], [0.0, 3.24, 14.82], [-7.57, 0.0, 14.82], [-7.57, 1.96, 14.82], [-7.57, 4.52, 14.82], [0.0, 0.0, 16.1], [0.0, 3.24, 16.78], [0.0, 0.0, 18.06], [-7.57, 3.24, 18.06], [-7.57, 5.21, 18.06], [-7.57, 1.28, 18.06], [0.0, 3.24, 19.34], [0.0, 0.0, 20.03], [-0.01, 3.24, 21.33], [-7.55, 0.0, 21.34], [-7.58, 1.96, 21.32], [-7.58, 4.53, 21.31], [-0.02, 6.44, 22.58], [-0.05, 3.27, 23.31], [-0.02, 0.02, 24.52], [-7.55, 3.26, 24.48], [-7.6, 5.26, 24.81], [-7.61, 1.26, 24.41], [-8.89, 3.0, 25.86], [-5.94, 0.72, 39.12], [-4.02, 5.59, 38.87], [-6.56, 5.59, 38.65], [-7.72, 5.59, 37.11], [-5.74, 0.72, 36.71], [-3.76, 5.59, 36.4], [-4.89, 5.59, 34.94], [-7.45, 5.59, 34.58], [-5.46, 0.72, 34.23], [-6.59, 0.72, 32.79], [-4.59, 5.59, 32.43], [-7.16, 5.59, 32.07], [-3.74, 0.72, 30.6], [-6.31, 0.73, 30.28], [-4.32, 5.58, 29.88], [-5.5, 5.58, 28.41], [-3.47, 0.73, 28.15], [-6.12, 0.71, 27.84], [-1.4, 2.34, 39.12], [-8.56, 0.72, 38.87], [-2.02, 0.72, 38.65], [-3.18, 0.72, 37.11], [-1.2, 2.34, 36.71], [-8.3, 0.72, 36.4], [-0.35, 0.72, 34.94], [-2.91, 0.72, 34.58], [-0.92, 2.34, 34.23], [-2.05, 2.34, 32.79], [-0.05, 0.72, 32.43], [-2.62, 0.72, 32.08], [-8.28, 2.34, 30.58], [-1.77, 2.35, 30.33], [-8.86, 0.73, 29.87], [-0.97, 0.72, 28.42], [-8.03, 2.37, 27.99], [-1.61, 2.33, 27.98], [-5.94, 3.96, 39.12], [-4.02, 2.34, 38.87], [-6.56, 2.34, 38.65], [-7.72, 2.34, 37.11], [-5.74, 3.96, 36.71], [-3.76, 2.34, 36.4], [-4.89, 2.34, 34.94], [-7.45, 2.34, 34.58], [-5.46, 3.97, 34.23], [-6.59, 3.97, 32.79], [-4.6, 2.34, 32.43], [-7.16, 2.34, 32.07], [-3.75, 3.97, 30.6], [-6.31, 3.96, 30.33], [-4.34, 2.35, 29.89], [-5.51, 2.35, 28.44], [-3.45, 3.95, 28.02], [-6.12, 3.98, 27.96], [-1.4, 5.59, 39.12], [-8.56, 3.96, 38.87], [-2.02, 3.96, 38.65], [-3.18, 3.96, 37.11], [-1.2, 5.59, 36.71], [-8.3, 3.96, 36.4], [-0.35, 3.97, 34.94], [-2.91, 3.97, 34.58], [-0.92, 5.59, 34.23], [-2.05, 5.59, 32.79], [-0.05, 3.97, 32.43], [-2.62, 3.97, 32.07], [-8.28, 5.59, 30.6], [-1.77, 5.58, 30.29], [-8.87, 3.96, 29.88], [-0.98, 3.97, 28.46], [-8.0, 5.59, 28.12], [-1.57, 5.6, 27.87]], "largest_force_eV_per_A": 0.069}, "run_times": ["structure search with the learned potential PET-MAD and D3 (180 atoms): 221 s on 16 vCPUs (Intel Xeon).", "r²SCAN+rVV10 potentials and edges of a bulk crystal in our DFT code (6 atoms): 3 s on 16 vCPUs (AMD EPYC).", "HSE06 band edges of a bulk crystal in our DFT code (6 atoms): 5 s on 16 vCPUs (Intel Xeon).", "r²SCAN+rVV10 relaxation of a slab in our DFT code, 3 runs (72 to 180 atoms): 69 to 1,042 s each on 16 vCPUs (AMD EPYC, Intel Xeon).", "r²SCAN+rVV10 single point of a slab in our DFT code, 3 runs (72 to 180 atoms): 68 to 413 s each on 16 vCPUs (Intel Xeon)."]}